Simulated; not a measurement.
{"material": "Fm-3m LaTe(100) on I-43d Bi₄Ge₃O₁₂(100)", "family": "metals on semiconductors and insulators", "design": {"substrate": "Bi4Ge3O12", "film": "LaTe", "fit": 1}, "method": "One abrupt interface between two stoichiometric slabs in vacuum, at 0 K, with the film strained to the substrate. Indices are on the axes of each space group's standard setting. Each crystal was relaxed beforehand in r²SCAN+rVV10 in VASP. The learned potential PET-MAD ranked its faces and endings, and with D3 chose the arrangement, and but for magnetic metals and some other magnets set the film's thinning and inner displacements and each slab's far face, which DFT holds as they are. r²SCAN+rVV10 in our DFT code (PAW, 480 eV, dipole correction) relaxed up to 6 Å on each side of the interface, and the same atoms of each slab alone, for up to three pairs of endings. The values are those of the pair with the highest work of separation less the cost of its two cuts, which is the potential's less what the bare slabs gain in DFT. Band edges are those of the unstrained bulk crystals in HSE06, plus any spin–orbit shift from r²SCAN in VASP, lined up by the atoms' potentials in each slab's middle, and followed to the interface along any field there.", "check_against_measurements": {"summary": "The barriers were compared with published measurements on 249 pairs, whatever face was measured and with a pair's two barriers related by its measured gap, and were 0.45 eV off for electrons and 0.53 for holes (root mean square), with the largest misses on wide gaps. Their differences between two substrates under one metal beat predicting none, though for electrons only narrowly without the gaps of over 5 eV, but those between two metals on one substrate didn't: they were 0.44 eV off against 0.38, though 70% of those measured at 0.2 eV or more had the right sign. The works were compared with those of 62 pairs, mostly from liquid drops on ceramics or glass and then raised by 28% (the median by which the solid metals' calculated surface energies exceed their liquids' measured surface tensions), and were 0.76 J/m² too high on average, most of all on nitrides, SiC and diamond, and their differences were worse than predicting none (1.04 against 0.54 J/m²). The dipole is unchecked. Where two metals' barriers were calculated to differ by 0.65 eV or more, the measured difference was typically a third of that, so a ranking of metals is the calculation's, and may not hold in real contacts. The 25 electron barriers that were calculated at 0.6 eV or less, with 1.5 eV or more for holes, were 0.5 eV too low on average. About a fifth of the library was added after this comparison: most of its magnets, ordered alloys and semimetals, every crystal of over 24 atoms, and those with Pr, Nd or a noble gas. Eleven electron barriers with those metals, seven of them Cr's, were then 0.77 eV off, or 0.43 without Cr on BN, which was 2.2 eV too low. Three more were stopped unfinished.", "properties": {"electron barrier": {"bar": "missed, with an error in a change of substrate of 0.63 eV, against a bar of 0.40 and 1.31 for predicting no change", "least_change_taken_as_resolved": "0.65 eV"}, "hole barrier": {"bar": "missed, with an error in a change of substrate of 0.80 eV, against a bar of 0.40 and 1.71 for predicting no change", "least_change_taken_as_resolved": "0.8 eV"}}, "failed": {"a barrier's change between two metals on one substrate": "an error of 0.44 eV, against a bar of 0.40 and 0.38 for predicting no change", "work of separation": "an error in a change of 1.04 J/m², against a bar of 0.45 and 0.54 for predicting no change"}}, "warnings": ["Only those faces of Bi₄Ge₃O₁₂ that have small cells were tried, so it may have one of lower energy.", "Nothing tests how far the two crystals would react in time, or whether this interface could be grown. Other faces, endings or oxygen contents can give very different values."], "caution": "Some of these results are doubtful; see the notes after them.", "substrate": {"formula": "Bi4Ge3O12", "space_group": "I-43d", "lattice_lengths_A": [10.468, 10.468, 10.468], "face": "(100)", "cells_in_the_ending": 1, "outer_planes_before_relaxing": "O, Ge at 1.3 Å, O₂ at 1.7 Å, Bi₂O₂ at 2.1 Å (the cut goes through a plane of GeO₄, and leaves it partly filled, with O)", "on_the_relaxed_bare_face": "each element's outermost atom lies at a depth of 0.0 Å for O, 0.6 Å for Ge and 1.1 Å for Bi", "r2scan_rvv10_gap_without_spin_orbit_coupling_eV": 4.15, "spin_orbit_coupling_included": true, "bare_ionisation_energy_eV": 8.09}, "film": {"formula": "LaTe", "space_group": "Fm-3m", "lattice_lengths_A": [6.466, 6.466, 6.466], "face": "(100)", "cells_in_the_ending": 1, "outer_planes_before_relaxing": "LaTe, LaTe at 3.2 Å", "on_the_relaxed_bare_face": "each element's outermost atom lies at a depth of 0.0 Å for Te and 0.4 Å for La", "note": "The lattice lengths are the unstrained crystal's, and the bare levels the strained film's.", "bare_work_function_eV": 2.72}, "fit": "5 cells of LaTe(100) on 1 of Bi₄Ge₃O₁₂(100), with [031] along [001], in 109.6 Å² and 173 atoms; the film is strained by +2.4% and +2.4% in the plane and −0.4% along its normal", "values": {"hole_barrier_eV": 4.04, "work_of_separation_J_per_m2": 1.99, "shortest_distance_across_A": 2.31, "interface_dipole_eV": -1.33}, "standard_errors": {}, "definitions": {"hole_barrier_eV": "The Fermi level less the substrate's valence edge.", "work_of_separation_J_per_m2": "The energy to part the interface into two relaxed slabs, with the film still strained.", "shortest_distance_across_A": "The shortest distance between an atom of the substrate and one of the film.", "interface_dipole_eV": "How far joining raises the film's levels against the substrate's, from where a common vacuum level puts them."}, "search": ["the learned potential PET-MAD, with D3's dispersion, relaxed 32 placings, and has a work of separation of 2.09 J/m² for this one", "Bi₄Ge₃O₁₂ ends, before relaxing and in one cell of its face, in O, Ge at 1.3 Å, O₂ at 1.7 Å, Bi₂O₂ at 2.1 Å (the cut goes through a plane of GeO₄, and leaves it partly filled, with O)", "LaTe ends, before relaxing and in one cell of its face, in LaTe, LaTe at 3.2 Å"], "bonding": "shortest distance across 2.31 Å (La–O, the film's atom first); contacts within 1.17 times their covalent radii and 0.7 Å of both atoms' shortest: La–O 10.0 per nm² at 2.31–2.58 Å, Te–Ge 0.9 per nm² at 3.01 Å, Te–Bi 0.9 per nm² at 3.34 Å", "structure": {"cell_A": [[10.468, 0.0, 0.0], [0.0, 10.468, 0.0], [0.0, 0.0, 46.08]], "symbols": "O Ge O O O O Bi Bi Ge O O O Bi Bi O O O O Ge Ge O O O O Bi Bi Ge O O O O Bi Bi O O O O Ge Ge O O O O Bi Bi Ge O O O O Bi Bi O O O O Ge Ge O O O O Bi Bi Ge O O O O Bi Bi O O O O Ge Ge O O O O Bi Bi Ge O O O O Bi Bi O O O O Ge Ge O O O O Bi Bi Ge O O O O Bi Bi O O O O Ge Ge O O O O Bi Bi Ge O O O Bi Bi O O O O Ge O La Te La Te La Te La Te La Te La Te La Te La Te La Te La Te La Te La Te La Te La Te La Te La Te La Te La Te La Te La Te", "substrate_atoms": 133, "positions_from_the_learned_potential_A": [[9.67, 2.54, 7.02], [9.35, 2.39, 8.61], [1.53, 1.19, 9.6], [3.26, 8.94, 9.16], [7.12, 9.29, 10.08], [8.3, 1.27, 9.4], [9.12, 9.41, 9.64], [6.04, 0.76, 9.66], [2.52, 10.26, 10.04], [10.04, 3.36, 9.91], [5.94, 2.96, 9.98], [9.26, 7.38, 10.29], [1.59, 3.17, 10.58], [3.13, 7.12, 10.65], [4.11, 5.18, 10.37], [1.28, 5.75, 10.64], [1.41, 9.27, 11.0], [3.94, 0.55, 10.85], [10.34, 6.53, 11.34], [5.18, 4.01, 11.12], [9.27, 10.02, 11.68], [6.51, 0.93, 11.77], [9.12, 5.56, 12.18], [6.5, 4.78, 12.04], [7.01, 6.95, 12.15], [8.54, 3.48, 12.14], [7.82, 0.04, 12.55], [0.58, 7.41, 12.71], [4.26, 3.14, 12.4], [0.4, 3.26, 12.49], [4.77, 7.24, 12.49], [4.32, 0.97, 12.94], [0.82, 9.57, 13.03], [2.17, 1.36, 13.02], [2.98, 9.21, 13.27], [7.2, 9.11, 13.43], [8.5, 1.34, 13.52], [3.91, 7.88, 13.89], [1.31, 2.62, 13.88], [7.11, 6.54, 14.28], [8.59, 3.93, 14.28], [2.21, 3.93, 14.62], [3.02, 6.54, 14.62], [4.36, 4.36, 14.75], [0.88, 6.11, 14.75], [7.85, 5.23, 15.18], [4.83, 8.59, 15.18], [0.4, 1.87, 15.18], [0.74, 8.25, 15.18], [4.49, 2.21, 15.18], [6.97, 8.73, 15.62], [8.73, 1.74, 15.62], [9.16, 10.07, 15.75], [6.54, 0.4, 15.75], [6.54, 4.49, 16.09], [9.16, 5.98, 16.09], [5.23, 1.31, 16.49], [0.0, 9.16, 16.49], [3.93, 4.49, 16.9], [1.31, 5.98, 16.9], [3.93, 0.4, 17.24], [1.31, 10.07, 17.24], [1.74, 1.74, 17.37], [3.49, 8.73, 17.37], [2.62, 5.23, 17.8], [5.98, 2.21, 17.8], [9.73, 8.25, 17.8], [5.64, 8.59, 17.8], [10.07, 1.87, 17.8], [9.59, 6.11, 18.23], [6.11, 4.36, 18.23], [7.45, 6.54, 18.37], [8.25, 3.93, 18.37], [1.87, 3.93, 18.71], [3.36, 6.54, 18.71], [9.16, 2.62, 19.11], [6.54, 7.85, 19.11], [1.87, 1.31, 19.51], [3.36, 9.16, 19.51], [7.45, 9.16, 19.85], [8.25, 1.31, 19.85], [9.59, 9.59, 19.99], [6.11, 0.88, 19.99], [2.62, 10.47, 20.42], [10.07, 3.36, 20.42], [5.64, 7.11, 20.42], [5.98, 3.02, 20.42], [9.73, 7.45, 20.42], [1.74, 3.49, 20.85], [3.49, 6.97, 20.85], [3.93, 4.83, 20.98], [1.31, 5.64, 20.98], [1.31, 9.75, 21.35], [3.9, 0.69, 21.38], [10.47, 6.53, 21.7], [5.19, 3.89, 21.72], [9.19, 9.72, 22.18], [6.5, 0.64, 22.18], [9.18, 5.63, 22.48], [6.55, 4.75, 22.44], [6.86, 6.86, 22.57], [8.76, 3.5, 22.53], [7.83, 10.4, 23.05], [0.72, 7.42, 23.05], [4.28, 2.98, 22.86], [0.4, 3.4, 23.22], [4.75, 7.02, 23.09], [4.32, 0.98, 23.47], [0.94, 9.62, 23.44], [2.11, 1.28, 23.88], [3.15, 9.26, 23.57], [7.09, 9.12, 24.02], [8.56, 1.21, 23.99], [3.93, 7.89, 24.36], [1.13, 2.57, 24.57], [7.17, 6.38, 24.78], [8.54, 3.86, 24.7], [1.92, 3.61, 25.76], [2.58, 7.06, 25.18], [4.32, 4.01, 26.02], [0.47, 6.3, 25.11], [7.77, 5.04, 25.73], [4.86, 8.22, 25.82], [0.17, 1.73, 25.86], [1.0, 7.05, 27.23], [7.46, 8.35, 25.96], [8.47, 1.87, 26.03], [9.78, 8.16, 25.44], [8.1, 10.36, 26.84], [6.7, 4.18, 26.8], [9.08, 5.66, 26.73], [0.26, 8.86, 26.96], [9.41, 8.38, 28.23], [4.53, 0.66, 38.69], [5.58, 3.8, 39.06], [5.57, 3.8, 35.76], [4.52, 0.66, 35.63], [4.21, 0.5, 31.94], [5.56, 3.71, 32.38], [5.72, 3.88, 28.87], [5.05, 0.76, 28.93], [6.62, 6.94, 38.69], [7.67, 10.08, 39.06], [7.67, 10.08, 35.76], [6.62, 6.95, 35.63], [6.61, 6.9, 32.48], [7.65, 10.09, 32.43], [8.16, 10.08, 29.1], [6.46, 7.05, 29.29], [0.34, 9.03, 38.69], [1.39, 1.7, 39.06], [1.39, 1.71, 35.76], [0.34, 9.04, 35.63], [0.43, 9.09, 32.5], [1.34, 1.82, 32.59], [2.0, 2.15, 27.67], [1.65, 9.8, 29.74], [2.44, 4.84, 38.69], [3.49, 7.98, 39.06], [3.48, 7.99, 35.76], [2.43, 4.85, 35.63], [2.44, 4.86, 32.52], [3.54, 7.89, 32.55], [3.42, 7.23, 27.43], [2.4, 4.79, 29.43], [8.72, 2.75, 38.69], [9.77, 5.89, 39.06], [9.76, 5.9, 35.76], [8.71, 2.76, 35.63], [8.75, 2.79, 32.47], [9.76, 5.96, 32.36], [9.86, 6.19, 28.79], [9.08, 2.81, 29.26]], "relaxed_positions_A": [[9.67, 2.54, 7.02], [9.35, 2.39, 8.61], [1.53, 1.19, 9.6], [3.26, 8.94, 9.16], [7.12, 9.29, 10.08], [8.3, 1.27, 9.4], [9.12, 9.41, 9.64], [6.04, 0.76, 9.66], [2.52, 10.26, 10.04], [10.04, 3.36, 9.91], [5.94, 2.96, 9.98], [9.26, 7.38, 10.29], [1.59, 3.17, 10.58], [3.13, 7.12, 10.65], [4.11, 5.18, 10.37], [1.28, 5.75, 10.64], [1.41, 9.27, 11.0], [3.94, 0.55, 10.85], [10.34, 6.53, 11.34], [5.18, 4.01, 11.12], [9.27, 10.02, 11.68], [6.51, 0.93, 11.77], [9.12, 5.56, 12.18], [6.5, 4.78, 12.04], [7.01, 6.95, 12.15], [8.54, 3.48, 12.14], [7.82, 0.04, 12.55], [0.58, 7.41, 12.71], [4.26, 3.14, 12.4], [0.4, 3.26, 12.49], [4.77, 7.24, 12.49], [4.32, 0.97, 12.94], [0.82, 9.57, 13.03], [2.17, 1.36, 13.02], [2.98, 9.21, 13.27], [7.2, 9.11, 13.43], [8.5, 1.34, 13.52], [3.91, 7.88, 13.89], [1.31, 2.62, 13.88], [7.11, 6.54, 14.28], [8.59, 3.93, 14.28], [2.21, 3.93, 14.62], [3.02, 6.54, 14.62], [4.36, 4.36, 14.75], [0.88, 6.11, 14.75], [7.85, 5.23, 15.18], [4.83, 8.59, 15.18], [0.4, 1.87, 15.18], [0.74, 8.25, 15.18], [4.49, 2.21, 15.18], [6.97, 8.73, 15.62], [8.73, 1.74, 15.62], [9.16, 10.07, 15.75], [6.54, 0.4, 15.75], [6.54, 4.49, 16.09], [9.16, 5.98, 16.09], [5.23, 1.31, 16.49], [0.0, 9.16, 16.49], [3.93, 4.49, 16.9], [1.31, 5.98, 16.9], [3.93, 0.4, 17.24], [1.31, 10.07, 17.24], [1.74, 1.74, 17.37], [3.49, 8.73, 17.37], [2.62, 5.23, 17.8], [5.98, 2.21, 17.8], [9.73, 8.25, 17.8], [5.64, 8.59, 17.8], [10.07, 1.87, 17.8], [9.59, 6.11, 18.23], [6.11, 4.36, 18.23], [7.45, 6.54, 18.37], [8.25, 3.93, 18.37], [1.87, 3.93, 18.71], [3.36, 6.54, 18.71], [9.16, 2.62, 19.11], [6.54, 7.85, 19.11], [1.87, 1.31, 19.51], [3.36, 9.16, 19.51], [7.45, 9.16, 19.85], [8.25, 1.31, 19.85], [9.59, 9.59, 19.99], [6.11, 0.88, 19.99], [2.62, 10.47, 20.42], [10.07, 3.36, 20.42], [5.64, 7.11, 20.42], [5.98, 3.02, 20.42], [9.73, 7.45, 20.42], [1.74, 3.49, 20.85], [3.49, 6.97, 20.85], [3.93, 4.83, 20.98], [1.31, 5.64, 20.98], [1.28, 9.76, 21.33], [3.91, 0.67, 21.37], [10.46, 6.53, 21.7], [5.17, 3.87, 21.73], [9.16, 9.68, 22.12], [6.55, 0.74, 22.14], [9.18, 5.61, 22.47], [6.53, 4.73, 22.46], [6.86, 6.85, 22.65], [8.74, 3.47, 22.55], [7.83, 10.4, 23.02], [0.78, 7.41, 23.01], [4.18, 2.96, 22.8], [0.39, 3.34, 23.17], [4.73, 7.01, 23.08], [4.3, 0.99, 23.53], [0.9, 9.59, 23.44], [2.12, 1.26, 23.87], [3.08, 9.21, 23.56], [7.04, 9.15, 23.96], [8.63, 1.18, 23.95], [3.88, 7.86, 24.35], [1.12, 2.54, 24.54], [7.06, 6.35, 24.8], [8.56, 3.9, 24.65], [1.96, 3.6, 25.68], [2.6, 6.98, 25.2], [4.34, 3.82, 25.87], [0.46, 6.25, 25.09], [7.75, 5.03, 25.72], [4.79, 8.31, 25.8], [0.18, 1.75, 25.85], [0.94, 7.11, 27.12], [7.46, 8.37, 25.98], [8.46, 1.88, 26.01], [9.69, 8.08, 25.23], [7.97, 10.41, 26.78], [6.69, 4.09, 26.73], [9.07, 5.67, 26.68], [0.18, 8.89, 26.75], [9.23, 8.4, 27.89], [4.78, 0.85, 38.59], [5.83, 3.99, 38.97], [5.82, 4.0, 35.66], [4.77, 0.86, 35.53], [4.75, 0.82, 32.29], [5.83, 3.98, 32.28], [5.75, 3.92, 28.84], [4.96, 0.81, 29.06], [6.87, 7.13, 38.59], [7.92, 10.28, 38.97], [7.92, 10.28, 35.66], [6.87, 7.14, 35.53], [6.84, 7.14, 32.36], [7.93, 10.28, 32.37], [8.19, 10.13, 29.07], [6.45, 7.12, 29.13], [0.59, 9.23, 38.59], [1.64, 1.9, 38.97], [1.64, 1.91, 35.66], [0.59, 9.24, 35.53], [0.65, 9.25, 32.41], [1.66, 1.94, 32.4], [1.94, 2.19, 27.68], [1.3, 9.77, 29.41], [2.69, 5.04, 38.59], [3.73, 8.18, 38.97], [3.73, 8.19, 35.66], [2.68, 5.05, 35.53], [2.67, 5.06, 32.42], [3.75, 8.16, 32.38], [3.32, 7.53, 27.46], [2.51, 4.92, 29.28], [8.97, 2.95, 38.59], [10.02, 6.09, 38.97], [10.01, 6.09, 35.66], [8.96, 2.96, 35.53], [9.01, 2.95, 32.38], [9.99, 6.11, 32.26], [9.85, 6.3, 28.76], [9.16, 2.89, 29.12]], "largest_force_eV_per_A": 0.027}, "notes_on_the_results": {"known_limit": "Against measurements of liquid metals on crystals with a gap, this method's works of separation did worse than predicting no change. They are those of ideal, clean faces, and can be many times the measured ones, above all on diamond, SiC and nitrides. ", "warnings": ["Bi₄Ge₃O₁₂'s bare levels, and so the dipole, are those of its partly filled plane, and may be far from a real surface's. So may the line-up, where the crystals hardly bond.", "The joined cell has rearranged, moving an atom of O in Bi₄Ge₃O₁₂ by 2.3 Å and an atom of La in LaTe by 1.9 Å, and another search could end elsewhere.", "Alone, the slab of Bi₄Ge₃O₁₂ has rearranged, moving an atom of O by 2.7 Å. Its bare levels are that slab's, and the work is measured against it."]}, "run_times": ["structure search with the learned potential PET-MAD and D3 (173 atoms): 710 s on 16 vCPUs (AMD EPYC).", "r²SCAN+rVV10 potentials and edges of a bulk crystal in our DFT code (38 atoms): 28 s on 16 vCPUs (AMD EPYC).", "HSE06 band edges of a bulk crystal in our DFT code (38 atoms): 45 s on 60 vCPUs (AMD EPYC).", "r²SCAN+rVV10 relaxation of a slab in our DFT code, 3 runs (40 to 173 atoms): 22 to 942 s each on 16 vCPUs (AMD EPYC, Intel Xeon).", "r²SCAN+rVV10 single point of a slab in our DFT code (173 atoms): 249 s on 60 vCPUs (Intel Xeon).", "r²SCAN+rVV10 single point of a slab in our DFT code, 2 runs (40 to 133 atoms): 35 to 440 s each on 16 vCPUs (Intel Xeon)."]}